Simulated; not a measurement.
{"formula": "AsTe2", "space_group": "P2_1", "property": "band gap", "method": {"name": "HSE06, without phonons or spin–orbit coupling, but for the values that name the coupling", "program": "dft", "known_error": "In our tests on 27 semiconductors to which it gave under 1 eV, HSE06 missed the measured gap by 0.2 eV on average."}, "notes": ["HSE06's band edges were sought on its k-mesh, at points where the ground state's bands lie at or near their edges, and where its own levels pointed to a narrower gap. So a place that symmetry doesn't fix is usually taken from those bands, and is only rough.", "The change that spin–orbit coupling makes to the gap is from HSE06 made self-consistent with it.", "In our tests on 16 gaps under 4 eV, HSE06 with the coupling was 0.2 eV narrower than measured on average, and it can be 1 eV narrower in an ionic crystal.", "Coordinates of k are in the reciprocal axes of the conventional cell."], "caution": "Some of these results are doubtful; see the notes after them.", "values": {"band_gap_eV": 0.43, "gap_type": "indirect", "valence_top_at": "near k = (0.23, 0, 0.03)", "conduction_bottom_at": "Γ", "least_direct_gap_eV": 0.51, "least_direct_gap_at": "near k = (0.17, 0, −0.04)", "band_gap_with_spin_orbit_eV": 0.27, "least_direct_gap_with_spin_orbit_eV": 0.36}, "structure": {"cell": {"a": 7.963, "b": 11.249, "c": 8.626, "beta": 105.52}, "sites": [["As", "2a", 0.0656, 0.0053, 0.1527], ["As", "2a", 0.05, 0.5, 0.3829], ["As", "2a", 0.2467, 0.7815, 0.9248], ["As", "2a", 0.3503, 0.7873, 0.4592], ["Te", "2a", 0.0087, 0.7731, 0.636], ["Te", "2a", 0.018, 0.7767, 0.1162], ["Te", "2a", 0.2832, 0.0101, 0.9571], ["Te", "2a", 0.2866, 0.0137, 0.4448], ["Te", "2a", 0.2708, 0.4972, 0.6808], ["Te", "2a", 0.2853, 0.5172, 0.2037], ["Te", "2a", 0.4189, 0.2744, 0.7193], ["Te", "2a", 0.4368, 0.294, 0.2401]], "relaxed_in": "r²SCAN+rVV10", "starting_structure": "a guess, made by putting other elements into another crystal's structure, and relaxing or resizing it with learned potentials"}, "ground_state": {"method": "r²SCAN+rVV10", "program": "dft", "energy_above_hull_meV_per_atom": 48, "band_gap_eV": 0.13, "band_gap_with_spin_orbit_eV": 0.0, "magnetic_order": "none"}, "notes_on_the_results": {"notes": ["At their nearest, the two edges' k-points lie 0.19 Å⁻¹ apart.", "In so narrow a gap the coupling may have inverted the bands, which this calculation doesn't check.", "The remaining notes are on the crystal's structure and ground state.", "Spin–orbit coupling takes the ground state's density of states at the Fermi level from 0.00 to 0.02 per eV per atom."]}, "run_times": {"this_property": ["HSE06 single point with band energies, 3 runs (24 atoms, 20 k-points): from 92 s (bands at 10 k-points) to 2.1 min (bands at 9 k-points) on 32 vCPUs (AMD EPYC), summing to 5.5 min.", "HSE06 single point with band energies, 5 runs (24 atoms, 6 k-points): from 92 s (bands at 10 k-points) to 2.4 min (bands at 11 k-points) on 16 vCPUs (AMD EPYC), summing to 11 min.", "HSE06+SOC single point with band energies, 4 runs (24 atoms, 20 k-points): from 10 min (bands at 2 k-points) to 29 min (bands at 10 k-points) on 16 vCPUs (AMD EPYC), summing to 95 min.", "Together these used 31 vCPU-hours."]}}